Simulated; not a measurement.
{"film": "amorphous InGaZnO₄", "defect": "an added N₂ molecule", "series": "N₂ molecules in amorphous InGaZnO₄, from site to site", "method": "Plane-wave PAW DFT in our DFT code, at the one k-point (¼, ¼, ¼) and at the film's own fixed lattice. r²SCAN found the structures, with the middle of a smooth cutoff at 330 eV in the searches and then at 540 eV. HSE06, DD-PBE0 and HISS are single points at those structures, at 510 eV. DD-PBE0 has 1/ε∞ = 0.276 of exact exchange, by the film's calculated ε∞, and HISS is a double range-separated hybrid. An even number of electrons was relaxed without spin, and then tested for a lower magnetic state in r²SCAN, but not in the hybrids. \"HSE06, relaxed\" is no single point, but has each structure converged again in HSE06. At each charge DFT relaxed starting structures about the site. Where a first round of those gave a form of the wanted sort, with an even number of electrons, a learned potential proposed more. The lowest form of that sort was taken, which needn't be the lowest in the cell. Where hops were searched, it then settled, step by step, into any lower minimum that it reaches with its charge kept, either over less than 0.2 eV or, if that minimum is no hop away, by a way no higher than its lowest hop. The film wasn't annealed about it. Only whole, neutral N₂ was searched. The first starts lay within about 3.5 Å of the chosen O, and were followed wherever they relaxed to. No dispersion correction was added, which would lower a molecule's energy in the film. Its turning and rattling are treated as harmonic vibrations, which is crude in a wide void. A hop moves the defect by over 1.5 Å, or changes which anions are bonded to each other. It keeps its charge all the way, and in r²SCAN has a barrier back of at least 0.15 eV. Ways on which the charge leaves for a band weren't aimed at, and don't count. A hop may only cross the void that it's in, and leaving that can take several times as much, so the lowest doesn't show how mobile it is. It starts beside its cell's widest void, so the barriers to leaving that are probably higher than those between narrower places. A hop's barrier is r²SCAN's highest saddle over the start, with no zero-point energy or correction for images. Where it has several, those within 0.1 eV of that one were tested too, and some lower ones, as where its prefactor is large. Its rate adds the waiting time over any of them that lengthens the wait by a quarter or more in some method. An untested one may still be the slowest. A rate is along that one way, and counts no time in any minimum but the start. A hop's end may fall further. A single hop may be undone, so these aren't the activation energies of diffusion. Climbing-image nudged elastic bands (NEBs) ran towards the likeliest neighbouring minima. A saddle was sought at each hump, and any that converged was relaxed down both sides, until saddles, or NEBs with no hump, joined the two ends, or a few rounds had run. The lowest hops found are given, with each sort of end in turn. Rates are from harmonic transition-state theory with quantum modes and no thermal expansion, times Skodje and Truhlar's tunnelling factor for a parabolic barrier. A prefactor is one saddle's rate divided by exp(−barrier/kT), so it includes the zero-point energy, which the barrier leaves out. Every method's rate has r²SCAN's prefactor, in which any other mode within 15 cm⁻¹ of zero counts as 15. The modes are the whole cell's, at the lower cutoff. Structures and charges are r²SCAN's. A way that was still unjoined after a few rounds of NEBs was dropped, unless those put it under every joined hop, in which case more were run. In, Ga and Zn count as bonded to O, F or N within 2.65, 2.35 and 2.5 Å, and to Cl within 0.35 more. Two anions are bonded within 2.1 Å, or 2.3 with Cl. A metal's count of O leaves out an added O₂. Its bond to O is broken or made if it passes that length by 0.15 Å on both sides.", "film's_making": "The film is modelled by 8 cubic, periodic and stoichiometric cells of 168 atoms, with no surface and no hydrogen of their own. A learned potential cooled each from a melt, at 10 K/ps from 1,900 to 700 K, at no pressure. r²SCAN relaxed the cells to zero pressure, though a cube keeps a shear stress of about 1 GPa, and aged them: it put a vacancy (neutral, and +2) or a proton at each O, or a hydride beside each metal atom, relaxed, undid that and relaxed again, and kept any form that was over 0.04 eV lower with no O–O or metal–metal bond. A wider search can still find lower ones. A sputtered or ALD film isn't made so, and its structure may differ.", "known_errors": "At 14 sites of seven such defects in two compositions, r²SCAN's search was repeated with about twice the starts and paths. Two, of F and Cl in an O's place, found lower starts and hadn't ended. Of the others' 14 lowest barriers, eight stayed within 0.05 eV, and six fell, by 3 to 23%, so a lower hop is often missed. Converged again in cells four times as large, in r²SCAN at the lower cutoff, 13 barriers moved by 0.06 eV (root mean square; 4% of their mean), and one of them by about 20%. Another, which moves 26 atoms, didn't converge there. At the same structures, 94 r²SCAN barriers, none of them O₂'s, differed in VASP by 0.05 eV (root mean square; 4% of their mean), and the oxide ion's by 9%. Against the RPA at the same structures, 131 barriers of F, Cl, N₂ and the oxide ion differed by 8% in r²SCAN, 4% in HSE06, 5% in DD-PBE0 and 14% in HISS (root mean squares, over their mean of 1.3 eV). These defects' prefactors weren't tested, and nor was the harmonic approximation.", "lab_check": "We know of no measured barrier or rate that is surely this defect's, so these values are unchecked.", "cell": {"atoms": "In24 Ga24 Zn24 O96", "side_Å": 12.75, "film's_density_g/cm³": 5.84}, "site": "cell 6, site 111, an O that was chosen beside its cell's widest void", "charges": [{"charge": "0", "start": {"it_is": "an N₂ molecule", "bonds": ["N–N at 1.095 Å"], "its_anions": [{"atom": "N", "its_metals_(and_how_many_O_each_has)": "Zn at 2.20 Å (4 O)", "Bader_charge_e": -0.09}, {"atom": "N", "its_metals_(and_how_many_O_each_has)": "In at 2.60 Å (6 O)", "Bader_charge_e": -0.02}]}, "search": "12 relaxations at neighbouring places, 11 NEBs and 8 saddles, some of which may be the same", "hops": [{"hop": "N₂ moves to another place", "its_move_Å": 4.08, "saddles_on_the_way": 1, "film's_change": {"furthest_move": "N by 4.19 Å", "move_over_0.5_Å": "2 N, 4 O, 1 In and 1 Ga", "bonds_broken": "2 In–O, 2 Ga–O and 1 Zn–O", "bonds_made": "1 In–O"}, "saddle": {"its_unstable_mode_moves_most": "N", "bonds": ["N–N at 1.103 Å"], "its_anions": [{"atom": "N", "its_metals_(and_how_many_O_each_has)": "In at 2.54 Å (6 O)", "Bader_charge_e": -0.06}, {"atom": "N", "its_metals_(and_how_many_O_each_has)": "In at 2.58 Å (4 O)", "Bader_charge_e": -0.08}], "atoms_within_3.5_Å_of_the_moving_N_xyz": "N 0.00 0.00 0.00; N 0.97 -0.41 0.32; O 0.80 1.81 -1.23; O 0.01 0.72 2.30; In 0.19 2.40 0.78; Zn -0.60 -1.15 2.19; O -0.51 -2.41 0.65; Ga -0.10 -2.35 -1.16; O -1.52 -1.39 -1.76; O 1.51 -1.62 -1.83; In 2.24 0.46 -1.75; O -2.49 -0.60 1.57; O -1.85 2.62 1.35; In -3.26 -1.11 -0.53", "imaginary_wavenumber_cm⁻¹": 92}, "end": {"it_is": "an N₂ molecule", "bonds": ["N–N at 1.095 Å"], "its_anions": [{"atom": "N", "its_metals_(and_how_many_O_each_has)": "none", "Bader_charge_e": -0.04}, {"atom": "N", "its_metals_(and_how_many_O_each_has)": "Ga at 2.24 Å (4 O)", "Bader_charge_e": -0.12}]}, "end_over_the_start_eV": {"r²SCAN": 1.51, "HSE06": 1.48, "DD-PBE0": 1.48, "HISS": 1.53, "HSE06, relaxed": 1.47}, "barrier_eV": {"r²SCAN": 2.25, "HSE06": 2.22, "DD-PBE0": 2.22, "HISS": 2.31, "HSE06, relaxed": 2.21}, "barrier's_range_across_methods": {"eV": 0.1, "percent_of_their_mean": 4}, "zero-point_change_eV": 0.01, "rates": {"100 °C": {"prefactor_THz": 1.3, "log10_of_the_rate_per_second": {"r²SCAN": -18.3, "HSE06": -17.9, "DD-PBE0": -17.9, "HISS": -19.0, "HSE06, relaxed": -17.8}, "range_in_decades": 1.3}, "250 °C": {"prefactor_THz": 1.3, "log10_of_the_rate_per_second": {"r²SCAN": -9.6, "HSE06": -9.3, "DD-PBE0": -9.3, "HISS": -10.1, "HSE06, relaxed": -9.2}, "range_in_decades": 0.9}, "400 °C": {"prefactor_THz": 1.3, "log10_of_the_rate_per_second": {"r²SCAN": -4.7, "HSE06": -4.5, "DD-PBE0": -4.5, "HISS": -5.2, "HSE06, relaxed": -4.4}, "range_in_decades": 0.7}}}], "barriers_of_the_other_hops_that_were_found,_in_r²SCAN_at_the_lower_cutoff_eV": [2.38, 2.92, 3.09, 3.42]}], "note_on_the_runs": "A run of rough relaxations has up to four, with the time of all and the steps of the longest.", "run_times": ["rough r²SCAN relaxations of a search, in our DFT code, 3 runs (170 atoms): 863 to 1,065 s each on 4 vCPUs (AMD EPYC, Intel Xeon).", "rough r²SCAN bands, with their saddles and descents, in our DFT code, 11 runs (170 atoms): 263 to 3,786 s each on 4 vCPUs (AMD EPYC, Intel Xeon).", "r²SCAN saddle search and single point, in our DFT code (170 atoms): 291 s on 8 vCPUs (AMD EPYC).", "single points in HSE06, DD-PBE0, HISS, with the search for lower states, in our DFT code, 2 runs (170 atoms): 43 to 46 s each on one H100.", "HSE06 saddle search and single point, in our DFT code (170 atoms): 35 s on one H100.", "r²SCAN relaxation and single point, in our DFT code (170 atoms): 330 s on 8 vCPUs (Intel Xeon).", "HSE06 relaxation and single point, in our DFT code (170 atoms): 27 s on one H100.", "the whole cell's rough r²SCAN force constants, by finite differences, in our DFT code, 2 runs (170 atoms): 237 to 258 s each on one H100."]}